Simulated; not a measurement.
{"material": "P3₁21 Te(10-10) on F-43m CdSe(110)", "family": "junctions of semiconductors and insulators", "design": {"substrate": "CdSe F-43m", "film": "Te", "fit": 1}, "method": "One abrupt interface between two stoichiometric slabs in vacuum, at 0 K, with the film strained to the substrate. Indices are on the axes of each space group's standard setting. Each crystal was relaxed beforehand in r²SCAN+rVV10 in VASP. The learned potential PET-MAD ranked its faces and endings, and with D3 chose the arrangement, and but for magnetic metals and some other magnets set the film's thinning and inner displacements and each slab's far face, which DFT holds as they are. r²SCAN+rVV10 in our DFT code (PAW, 480 eV, dipole correction) relaxed up to 6 Å on each side of the interface, and the same atoms of each slab alone, for up to three pairs of endings. The values are those of the pair with the highest work of separation less the cost of its two cuts, which is the potential's less what the bare slabs gain in DFT. Band edges are those of the unstrained bulk crystals in HSE06, plus any spin–orbit shift from r²SCAN in VASP, lined up by the atoms' potentials in each slab's middle, and followed to the interface along any field there.", "check_against_measurements": {"summary": "The valence offsets were compared with published measurements on 103 pairs, whatever face was measured, and the conduction offsets on 40, many of them derived from measured gaps. They were 0.91 and 0.93 eV off (root mean square). Half of the valence offsets were within 0.38 eV, but 19 missed by over 1 eV, and the worst by 3.9 eV. Sorted afterwards, those with a face that is said to be made neutral by a partly filled plane, or with a warning of a field, did no better than predicting no change, and those with a gap of over 6 eV were about 1.2 eV off. The work and the dipole are unchecked. About a fifth of the library was added after this comparison: most of its magnets, ordered alloys and semimetals, every crystal of over 24 atoms, and those with Pr, Nd or a noble gas.", "properties": {"valence offset": {"bar": "missed, with a mean error in a change of 0.92 eV, against a bar of 0.35 and 1.76 for predicting no change", "least_change_taken_as_resolved": "0.95 eV"}, "conduction offset": {"bar": "missed, with a mean error in a change of 0.70 eV, against a bar of 0.35 and 1.42 for predicting no change", "least_change_taken_as_resolved": "0.95 eV"}}}, "known_limit": "Our DFT code often warns that a k-mesh, which is shifted off Γ, lacks the crystal's symmetry. For 107 bulk crystals with that warning, the HSE06 gaps were within 0.1 eV of VASP's. Its effect on the slabs is untested.", "warnings": ["Nothing tests how far the two crystals would react in time, or whether this interface could be grown. Other faces, endings or oxygen contents can give very different values."], "substrate": {"formula": "CdSe", "space_group": "F-43m", "lattice_lengths_A": [6.111, 6.111, 6.111], "face": "(110)", "cells_in_the_ending": 1, "outer_planes_before_relaxing": "CdSe, CdSe at 2.2 Å", "on_the_relaxed_bare_face": "each element's outermost atom lies at a depth of 0.0 Å for Se and 0.7 Å for Cd", "hse06_gap_eV": 1.39, "r2scan_rvv10_gap_without_spin_orbit_coupling_eV": 1.01, "spin_orbit_coupling_included": true, "bare_ionisation_energy_eV": 6.18, "bare_electron_affinity_eV": 4.79}, "film": {"formula": "Te", "space_group": "P3_121", "lattice_lengths_A": [4.467, 4.467, 5.95], "face": "(10-10)", "cells_in_the_ending": 1, "outer_planes_before_relaxing": "Te, Te at 1.0 Å, Te at 2.1 Å", "note": "The lattice lengths are the unstrained crystal's, and the bare levels the strained film's.", "hse06_gap_eV": 0.41, "r2scan_rvv10_gap_without_spin_orbit_coupling_eV": 0.34, "spin_orbit_coupling_included": true, "bare_ionisation_energy_eV": 4.71, "bare_electron_affinity_eV": 4.3}, "fit": "1 cell of Te(10-10) on 1 of CdSe(110), with [1-210] along [1-10], in 26.4 Å² and 40 atoms; the film is strained by +2.7% and −3.3% in the plane and −0.6% along its normal", "values": {"valence_offset_eV": 0.83, "conduction_offset_eV": -0.15, "work_of_separation_J_per_m2": 0.43, "shortest_distance_across_A": 3.18, "interface_dipole_eV": -0.65, "alignment": "straddling (type I), with the lower conduction edge in Te and the higher valence edge in Te"}, "standard_errors": {}, "definitions": {"valence_offset_eV": "The film's valence edge less the substrate's.", "conduction_offset_eV": "The film's conduction edge less the substrate's.", "work_of_separation_J_per_m2": "The energy to part the interface into two relaxed slabs, with the film still strained.", "shortest_distance_across_A": "The shortest distance between an atom of the substrate and one of the film.", "interface_dipole_eV": "How far joining raises the film's levels against the substrate's, from where a common vacuum level puts them."}, "search": ["the learned potential PET-MAD, with D3's dispersion, relaxed 32 placings, and has a work of separation of 0.44 J/m² for this one", "CdSe ends, before relaxing and in one cell of its face, in CdSe, CdSe at 2.2 Å", "Te ends, before relaxing and in one cell of its face, in Te, Te at 1.0 Å, Te at 2.1 Å", "Te is chiral, and the search may have laid it in either hand"], "other_endings": [], "bonding": "shortest distance across 3.18 Å (Te–Cd, the film's atom first); contacts within 1.17 times their covalent radii and 0.7 Å of both atoms' shortest: Te–Cd 3.8 per nm² at 3.18 Å", "structure": {"cell_A": [[4.321, 0.0, 0.0], [0.0, 6.111, 0.0], [0.0, 0.0, 60.48]], "symbols": "Cd Se Cd Se Cd Se Cd Se Cd Se Cd Se Cd Se Cd Se Cd Se Cd Se Cd Se Te Te Te Te Te Te Te Te Te Te Te Te Te Te Te Te Te Te", "substrate_atoms": 22, "positions_from_the_learned_potential_A": [[0.0, 0.48, 8.38], [2.17, 1.69, 7.65], [2.17, 3.07, 9.87], [0.0, 4.6, 10.04], [0.01, 0.04, 12.2], [2.16, 1.57, 12.11], [2.16, 3.06, 14.3], [0.0, 4.58, 14.3], [0.0, 0.0, 16.46], [2.16, 1.53, 16.46], [2.16, 3.06, 18.62], [0.0, 4.58, 18.62], [0.0, 0.0, 20.78], [2.16, 1.53, 20.78], [2.16, 3.06, 22.94], [0.0, 4.58, 22.94], [4.32, 0.0, 25.1], [2.16, 1.53, 25.1], [2.15, 3.03, 27.29], [4.31, 4.58, 27.25], [0.0, 0.24, 29.17], [2.17, 1.67, 29.52], [3.56, 0.42, 52.83], [1.88, 2.47, 51.94], [3.6, 4.51, 50.85], [1.45, 0.55, 48.94], [4.05, 2.61, 47.95], [1.47, 4.65, 46.93], [3.63, 0.58, 45.1], [1.89, 2.61, 44.1], [3.63, 4.65, 43.08], [1.47, 0.58, 41.26], [4.05, 2.61, 40.26], [1.47, 4.65, 39.24], [3.63, 0.58, 37.41], [1.89, 2.61, 36.41], [3.61, 4.67, 35.39], [1.42, 0.72, 33.55], [4.03, 2.73, 32.55], [1.35, 4.78, 31.52]], "relaxed_positions_A": [[0.0, 0.48, 8.38], [2.17, 1.69, 7.65], [2.17, 3.07, 9.87], [0.0, 4.6, 10.04], [0.01, 0.04, 12.2], [2.16, 1.57, 12.11], [2.16, 3.06, 14.3], [0.0, 4.58, 14.3], [0.0, 0.0, 16.46], [2.16, 1.53, 16.46], [2.16, 3.06, 18.62], [0.0, 4.58, 18.62], [0.0, 0.0, 20.78], [2.16, 1.53, 20.78], [2.16, 3.06, 22.94], [0.0, 4.58, 22.94], [4.32, 0.01, 25.09], [2.16, 1.54, 25.11], [2.15, 3.04, 27.29], [4.31, 4.58, 27.25], [0.0, 0.27, 29.15], [2.17, 1.68, 29.54], [3.54, 0.43, 52.8], [1.86, 2.48, 51.91], [3.58, 4.52, 50.82], [1.44, 0.56, 48.91], [4.04, 2.62, 47.92], [1.45, 4.66, 46.9], [3.62, 0.59, 45.07], [1.88, 2.62, 44.07], [3.61, 4.66, 43.06], [1.46, 0.59, 41.23], [4.04, 2.62, 40.23], [1.45, 4.66, 39.21], [3.62, 0.59, 37.38], [1.88, 2.62, 36.38], [3.61, 4.67, 35.35], [1.43, 0.69, 33.55], [4.03, 2.7, 32.58], [1.35, 4.76, 31.52]], "largest_force_eV_per_A": 0.021}, "run_times": ["structure search with the learned potential PET-MAD and D3 (40 atoms): 102 s on 16 vCPUs (AMD EPYC).", "r²SCAN+rVV10 potentials and edges of a bulk crystal in our DFT code, 2 runs (2 to 3 atoms): 4 to 6 s each on 16 vCPUs (AMD EPYC, Intel Xeon).", "HSE06 band edges of a bulk crystal in our DFT code, 2 runs (2 to 3 atoms): 7 to 11 s each on 16 vCPUs (AMD EPYC, Intel Xeon).", "r²SCAN+rVV10 relaxation of a slab in our DFT code, 3 runs (18 to 40 atoms): 31 to 72 s each on 16 vCPUs (AMD EPYC, Intel Xeon).", "r²SCAN+rVV10 single point of a slab in our DFT code, 3 runs (18 to 40 atoms): 18 to 66 s each on 16 vCPUs (AMD EPYC)."]}